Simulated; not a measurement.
{"material": "amorphous Al₄₅La₄₄Si₁₁ oxide", "family": "silicate, aluminate and oxynitride glasses", "design": {"Al": 45, "Mg": 0, "Sr": 0, "La": 44, "Y": 0, "Sc": 0, "Ta": 0, "Ti": 0, "nitrogen": 0}, "nominal_atomic_percent": {"Al": 17.61, "La": 17.22, "Si": 4.3, "O": 60.86}, "method": "One small cell of this glass, which a learned potential quenched from the melt. r²SCAN in the DFT code relaxed the atoms without spin, in a cell whose volume the potential had set, and HSE06 was run on the result. A gap lies between a cell's highest filled and lowest empty levels at Γ, so tail and defect states count. The formation energy is from the elements' crystals and O₂ and N₂ molecules, with no correction. The quench is many orders of magnitude faster than any real melt's, and the glass has no hydrogen or pores, so a deposited film may be denser or lighter. This composition may crystallise or unmix when it is really melted.", "check_against_measurements": "None of these values has been checked against measurements.", "atoms_in_the_cell": {"Al": 15, "La": 13, "O": 50, "Si": 4}, "shows_crystalline_order": false, "formation_energy_ev_per_atom": -3.352, "r2scan_gap_ev": 4.346, "hse06_gap_ev": 5.418, "relaxation": {"converged": true, "steps": 8, "energy_change_ev": -0.081, "largest_force_left_ev_per_angstrom": 0.023}, "structure_from_the_learned_potential": {"cubic_cell_side_angstrom": 10.51, "positions_angstrom": {"Al": [[5.156, 0.48, 9.737], [1.281, 2.318, 6.752], [8.037, 1.495, 5.983], [9.846, 10.368, 7.887], [9.554, 1.58, 3.218], [4.953, 10.035, 4.528], [3.012, 2.076, 9.371], [1.331, 6.868, 5.084], [2.053, 5.057, 7.451], [6.718, 2.041, 3.267], [7.069, 4.504, 4.324], [8.334, 1.876, 9.125], [9.871, 4.782, 3.587], [6.478, 10.145, 7.063], [5.211, 5.508, 7.108]], "La": [[2.255, 2.738, 2.742], [1.269, 10.37, 4.77], [4.401, 2.652, 5.783], [4.247, 6.208, 3.071], [0.088, 4.378, 10.477], [8.238, 8.133, 5.077], [8.133, 9.857, 0.776], [3.192, 8.702, 7.6], [1.29, 0.062, 0.391], [5.8, 7.393, 9.554], [6.198, 3.907, 0.182], [0.717, 7.596, 2.269], [8.583, 4.725, 7.318]], "O": [[2.704, 8.776, 1.446], [10.205, 3.216, 2.881], [4.665, 2.27, 9.925], [6.895, 6.314, 0.915], [3.763, 4.097, 3.663], [5.367, 1.141, 3.9], [8.618, 2.348, 7.431], [9.609, 0.683, 9.46], [0.653, 3.938, 7.167], [9.771, 6.132, 9.117], [6.226, 9.293, 5.518], [4.297, 5.523, 0.521], [6.099, 4.766, 5.783], [7.483, 2.715, 4.739], [8.021, 1.233, 2.37], [2.181, 5.044, 9.226], [3.259, 0.652, 2.085], [10.261, 8.999, 0.834], [2.653, 7.445, 4.097], [0.633, 0.663, 7.009], [6.277, 1.298, 6.586], [3.524, 10.161, 5.576], [4.915, 7.211, 7.331], [8.045, 8.236, 9.483], [3.682, 4.692, 6.883], [6.518, 3.707, 2.675], [1.74, 2.509, 0.064], [2.773, 2.349, 7.677], [8.288, 10.21, 6.985], [8.22, 8.113, 2.557], [0.476, 0.687, 2.654], [9.342, 0.909, 4.839], [5.185, 9.826, 0.639], [9.196, 5.711, 2.17], [8.491, 3.473, 9.857], [6.246, 5.174, 8.555], [8.519, 7.142, 7.134], [4.785, 9.05, 3.077], [0.121, 8.184, 4.736], [1.764, 5.918, 1.032], [6.816, 6.212, 3.551], [1.911, 2.158, 5.069], [3.201, 0.258, 9.414], [5.456, 9.732, 8.417], [8.718, 5.034, 4.871], [3.243, 7.426, 9.606], [1.717, 6.658, 6.759], [0.816, 5.578, 4.011], [10.378, 8.727, 8.258], [6.938, 1.05, 9.812]], "Si": [[7.763, 6.575, 2.234], [2.895, 6.019, 10.338], [3.992, 9.721, 1.806], [9.241, 7.585, 8.562]]}}, "structure_relaxed_by_dft": {"cubic_cell_side_angstrom": 10.51, "positions_angstrom": {"Al": [[5.125, 0.495, 9.736], [1.298, 2.304, 6.766], [8.032, 1.483, 5.979], [9.841, 10.354, 7.894], [9.546, 1.56, 3.227], [4.959, 10.042, 4.534], [3.005, 2.092, 9.373], [1.34, 6.83, 5.067], [2.064, 5.054, 7.44], [6.733, 2.035, 3.273], [7.083, 4.489, 4.324], [8.324, 1.867, 9.104], [9.878, 4.764, 3.605], [6.472, 10.155, 7.07], [5.218, 5.519, 7.107]], "La": [[2.239, 2.786, 2.762], [1.272, 10.348, 4.758], [4.401, 2.653, 5.784], [4.255, 6.222, 3.065], [0.099, 4.369, 10.434], [8.247, 8.161, 5.069], [8.11, 9.85, 0.756], [3.179, 8.725, 7.595], [1.286, 0.082, 0.397], [5.782, 7.399, 9.559], [6.219, 3.9, 0.188], [0.673, 7.598, 2.249], [8.559, 4.707, 7.328]], "O": [[2.667, 8.838, 1.477], [10.189, 3.2, 2.889], [4.648, 2.297, 9.948], [6.89, 6.311, 0.935], [3.776, 4.112, 3.681], [5.38, 1.147, 3.914], [8.629, 2.336, 7.416], [9.583, 0.663, 9.467], [0.667, 3.923, 7.191], [9.764, 6.139, 9.114], [6.239, 9.3, 5.518], [4.295, 5.527, 0.499], [6.132, 4.758, 5.807], [7.503, 2.706, 4.735], [8.021, 1.209, 2.365], [2.197, 5.041, 9.214], [3.274, 0.717, 2.066], [10.232, 9.021, 0.836], [2.645, 7.432, 4.066], [0.636, 0.652, 7.022], [6.276, 1.306, 6.598], [3.536, 10.142, 5.593], [4.922, 7.226, 7.332], [8.05, 8.24, 9.46], [3.697, 4.697, 6.872], [6.523, 3.7, 2.671], [1.699, 2.522, 0.032], [2.801, 2.342, 7.67], [8.283, 10.201, 7.004], [8.229, 8.107, 2.562], [0.491, 0.691, 2.684], [9.313, 0.846, 4.831], [5.17, 9.845, 0.643], [9.198, 5.705, 2.194], [8.509, 3.473, 9.821], [6.253, 5.187, 8.557], [8.528, 7.132, 7.117], [4.755, 9.073, 3.079], [0.125, 8.158, 4.732], [1.777, 5.896, 1.031], [6.84, 6.203, 3.573], [1.926, 2.157, 5.08], [3.196, 0.276, 9.421], [5.438, 9.732, 8.417], [8.733, 5.011, 4.886], [3.229, 7.435, 9.61], [1.736, 6.65, 6.746], [0.844, 5.527, 3.999], [10.391, 8.717, 8.247], [6.916, 1.078, 9.808]], "Si": [[7.77, 6.572, 2.246], [2.892, 6.023, 10.327], [3.98, 9.768, 1.816], [9.242, 7.584, 8.545]]}}, "run_times": ["a learned potential's quench at 7 K/ps in LAMMPS, 4 melts to a run, 4 runs (399 to 401 atoms): 2,563 to 3,088 s each on 4 vCPUs (AMD EPYC).", "a learned potential's quench of 6 small cells in LAMMPS (79 atoms): 198 s on 4 vCPUs (AMD EPYC).", "r²SCAN relaxation, 6 runs (79 to 82 atoms): 49 to 69 s each on 16 vCPUs (Intel Xeon).", "r²SCAN single point, 6 runs (79 to 82 atoms): 9 to 24 s each on 16 vCPUs (Intel Xeon).", "HSE06 single point, 6 runs (79 to 82 atoms): 21 to 37 s each on 16 vCPUs (Intel Xeon)."]}